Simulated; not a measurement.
{"material": "Pnma BaCl₂(100) on P2/c NiWO₄(010)", "family": "junctions of semiconductors and insulators", "design": {"substrate": "NiWO4", "film": "BaCl2", "fit": 1}, "method": "One abrupt interface between two stoichiometric slabs in vacuum, at 0 K, with the film strained to the substrate. Indices are on the axes of each space group's standard setting. Each crystal was relaxed beforehand in r²SCAN+rVV10 in VASP. The learned potential PET-MAD ranked its faces and endings, and with D3 chose the arrangement, and but for magnetic metals and some other magnets set the film's thinning and inner displacements and each slab's far face, which DFT holds as they are. r²SCAN+rVV10 in our DFT code (PAW, 480 eV, dipole correction) relaxed up to 6 Å on each side of the interface, and the same atoms of each slab alone, for up to three pairs of endings. The values are those of the pair with the highest work of separation less the cost of its two cuts, which is the potential's less what the bare slabs gain in DFT. Band edges are those of the unstrained bulk crystals in HSE06, plus any spin–orbit shift from r²SCAN in VASP, lined up by the atoms' potentials in each slab's middle, and followed to the interface along any field there.", "check_against_measurements": {"summary": "The valence offsets were compared with published measurements on 103 pairs, whatever face was measured, and the conduction offsets on 40, many of them derived from measured gaps. They were 0.91 and 0.93 eV off (root mean square). Half of the valence offsets were within 0.38 eV, but 19 missed by over 1 eV, and the worst by 3.9 eV. Sorted afterwards, those with a face that is said to be made neutral by a partly filled plane, or with a warning of a field, did no better than predicting no change, and those with a gap of over 6 eV were about 1.2 eV off. The work and the dipole are unchecked. About a fifth of the library was added after this comparison: most of its magnets, ordered alloys and semimetals, every crystal of over 24 atoms, and those with Pr, Nd or a noble gas.", "properties": {"valence offset": {"bar": "missed, with a mean error in a change of 0.92 eV, against a bar of 0.35 and 1.76 for predicting no change", "least_change_taken_as_resolved": "0.95 eV"}, "conduction offset": {"bar": "missed, with a mean error in a change of 0.70 eV, against a bar of 0.35 and 1.42 for predicting no change", "least_change_taken_as_resolved": "0.95 eV"}}}, "warnings": ["HSE06 can miss a magnet's gap by over 1 eV. It makes those of iron(III)'s and chromium(III)'s oxides too wide, and those of manganese(II)'s compounds too narrow.", "Nothing tests how far the two crystals would react in time, or whether this interface could be grown. Other faces, endings or oxygen contents can give very different values."], "substrate": {"formula": "NiWO4", "space_group": "P2/c", "lattice_lengths_A": [4.557, 5.634, 4.89], "face": "(010)", "cells_in_the_ending": 1, "outer_planes_before_relaxing": "Ni₂O₄, W₂ at 1.1 Å, O₄ at 1.5 Å, O₄ at 2.7 Å", "on_the_relaxed_bare_face": "each element's outermost atom lies at a depth of 0.0 Å for O, 0.4 Å for Ni and 1.1 Å for W", "hse06_gap_eV": 3.89, "r2scan_rvv10_gap_without_spin_orbit_coupling_eV": 2.11, "spin_orbit_coupling_included": false, "bare_ionisation_energy_eV": 7.55, "bare_electron_affinity_eV": 3.67}, "film": {"formula": "BaCl2", "space_group": "Pnma", "lattice_lengths_A": [7.823, 4.708, 9.422], "face": "(100)", "cells_in_the_ending": 1, "outer_planes_before_relaxing": "Cl, Cl at 0.9 Å, Ba₂ at 1.7 Å, Cl at 2.6 Å", "on_the_relaxed_bare_face": "each element's outermost atom lies at a depth of 0.0 Å for Cl and 1.2 Å for Ba", "note": "The lattice lengths are the unstrained crystal's, and the bare levels the strained film's.", "hse06_gap_eV": 6.25, "r2scan_rvv10_gap_without_spin_orbit_coupling_eV": 5.46, "spin_orbit_coupling_included": true, "bare_ionisation_energy_eV": 8.24, "bare_electron_affinity_eV": 1.99}, "fit": "1 cell of BaCl₂(100) on 1 of NiWO₄(010), with [010] along [001], in 44.6 Å² and 126 atoms; the film is strained by +3.9% and −3.3% in the plane and +0.0% along its normal", "values": {"valence_offset_eV": -0.71, "conduction_offset_eV": 1.66, "work_of_separation_J_per_m2": 0.68, "shortest_distance_across_A": 2.37, "interface_dipole_eV": -0.02, "alignment": "straddling (type I), with the lower conduction edge in NiWO₄ and the higher valence edge in NiWO₄"}, "standard_errors": {}, "definitions": {"valence_offset_eV": "The film's valence edge less the substrate's.", "conduction_offset_eV": "The film's conduction edge less the substrate's.", "work_of_separation_J_per_m2": "The energy to part the interface into two relaxed slabs, with the film still strained.", "shortest_distance_across_A": "The shortest distance between an atom of the substrate and one of the film.", "interface_dipole_eV": "How far joining raises the film's levels against the substrate's, from where a common vacuum level puts them."}, "search": ["the learned potential PET-MAD, with D3's dispersion, relaxed 32 placings, and has a work of separation of 0.60 J/m² for this one", "NiWO₄ ends, before relaxing and in one cell of its face, in Ni₂O₄, W₂ at 1.1 Å, O₄ at 1.5 Å, O₄ at 2.7 Å", "BaCl₂ ends, before relaxing and in one cell of its face, in Cl, Cl at 0.9 Å, Ba₂ at 1.7 Å, Cl at 2.6 Å", "the potential has no spin, and was given Mg in place of Ni"], "other_endings": [], "bonding": "shortest distance across 2.37 Å (Cl–Ni, the film's atom first); contacts within 1.17 times their covalent radii and 0.7 Å of both atoms' shortest: Cl–Ni 4.5 per nm² at 2.37–2.44 Å, Ba–O 4.5 per nm² at 3.10–3.11 Å", "magnetism": ["bulk NiWO₄ is antiferromagnetic, with 1.6 µB on Ni, which came lowest from 7 collinear starts in VASP's r²SCAN before it was relaxed, by 11 meV for each magnetic atom; longer and non-collinear orders weren't tried, and the real crystal's may differ", "in our DFT code's spheres, which differ from VASP's, its magnetic atoms nearest the interface have 1.6 µB on Ni, against 1.6 µB on Ni at the bare face; inside the slab they have 1.6 µB on Ni", "NiWO₄'s cells are counted as magnetic ones, and its slab's moments needn't cancel", "NiWO₄'s edges leave out spin–orbit coupling", "with spins started as in the bulk, the joined cell has 0.0 µB, and its parts 0.0"], "moments_of_the_structures_atoms_bohr_magnetons": [-0.02, 0.02, 0.02, -0.02, 1.58, -1.58, -0.0, 0.0, -0.05, 0.05, 0.05, -0.05, 0.02, -0.02, -0.02, 0.02, 0.0, 0.0, 1.64, -1.64, 0.05, -0.05, -0.05, 0.05, -0.05, 0.05, 0.05, -0.05, 1.63, -1.63, -0.0, 0.0, -0.02, 0.02, 0.02, -0.02, 0.02, -0.02, -0.02, 0.02, -0.0, -0.0, 1.62, -1.62, 0.06, -0.06, -0.06, 0.06, -0.06, 0.06, 0.06, -0.06, 1.62, -1.62, -0.0, 0.0, -0.02, 0.02, 0.02, -0.02, 0.02, -0.02, -0.02, 0.02, -0.0, -0.0, 1.63, -1.63, 0.05, -0.05, -0.05, 0.05, -0.05, 0.06, 0.06, -0.06, 1.63, -1.63, -0.0, -0.0, -0.02, 0.02, 0.02, -0.01, 0.03, -0.04, -0.03, 0.04, 0.0, 0.0, 1.59, -1.6, 0.03, -0.03, -0.03, 0.03, 0.0, 0.0, -0.0, 0.0, 0.0, 0.0, -0.0, -0.0, -0.0, 0.0, -0.0, -0.0, 0.0, -0.0, 0.0, 0.0, 0.0, 0.0, 0.0, 0.0, -0.0, 0.0, 0.0, 0.0, -0.0, 0.0, 0.0, -0.0, -0.03, 0.04], "structure": {"cell_A": [[4.89, 0.0, 0.0], [-0.04, 9.114, 0.0], [0.0, 0.0, 56.0]], "symbols": "O O O O Ni Ni W W O O O O O O O O W W Ni Ni O O O O O O O O Ni Ni W W O O O O O O O O W W Ni Ni O O O O O O O O Ni Ni W W O O O O O O O O W W Ni Ni O O O O O O O O Ni Ni W W O O O O O O O O W W Ni Ni O O O O Cl Cl Ba Ba Cl Cl Cl Cl Ba Ba Cl Cl Cl Cl Ba Ba Cl Cl Cl Cl Ba Ba Cl Cl Cl Cl Ba Ba Cl Cl", "substrate_atoms": 96, "positions_from_the_learned_potential_A": [[4.53, 5.73, 7.22], [2.75, 7.94, 7.22], [4.55, 1.18, 7.23], [2.77, 3.38, 7.22], [1.18, 9.11, 7.73], [1.2, 4.56, 7.73], [3.64, 6.83, 8.31], [3.66, 2.28, 8.31], [2.14, 5.81, 8.83], [0.24, 7.86, 8.83], [2.16, 1.26, 8.83], [0.26, 3.3, 8.83], [2.7, 7.86, 10.01], [4.57, 5.82, 10.01], [2.72, 3.3, 10.01], [4.59, 1.26, 10.01], [1.19, 6.84, 10.48], [1.21, 2.28, 10.48], [3.63, 9.11, 11.33], [3.65, 4.55, 11.33], [0.43, 8.0, 11.6], [1.95, 5.67, 11.6], [0.45, 3.45, 11.6], [1.97, 1.11, 11.6], [4.4, 5.65, 13.01], [2.87, 8.02, 13.01], [4.42, 1.09, 13.01], [2.89, 3.46, 13.01], [1.18, 9.11, 13.21], [1.2, 4.56, 13.21], [3.64, 6.84, 14.14], [3.66, 2.28, 14.14], [2.07, 5.82, 14.54], [0.31, 7.85, 14.54], [2.09, 1.26, 14.54], [0.33, 3.29, 14.54], [2.76, 7.85, 15.76], [4.52, 5.82, 15.76], [2.78, 3.29, 15.76], [4.54, 1.26, 15.76], [1.19, 6.84, 16.16], [1.21, 2.28, 16.16], [3.67, 0.0, 17.08], [3.65, 4.56, 17.08], [0.43, 8.02, 17.29], [1.96, 5.65, 17.29], [0.45, 3.46, 17.29], [1.98, 1.09, 17.29], [4.4, 5.65, 18.65], [2.87, 8.02, 18.65], [4.42, 1.09, 18.65], [2.89, 3.46, 18.65], [1.18, 9.11, 18.85], [1.2, 4.56, 18.85], [3.64, 6.84, 19.77], [3.66, 2.28, 19.77], [2.07, 5.82, 20.17], [0.31, 7.85, 20.17], [2.09, 1.26, 20.17], [0.33, 3.29, 20.17], [2.76, 7.85, 21.39], [4.52, 5.82, 21.39], [2.78, 3.29, 21.39], [4.54, 1.26, 21.39], [1.19, 6.84, 21.79], [1.21, 2.28, 21.79], [3.67, 0.0, 22.72], [3.65, 4.56, 22.72], [0.43, 8.02, 22.92], [1.96, 5.65, 22.92], [0.45, 3.46, 22.92], [1.98, 1.09, 22.92], [4.39, 5.68, 24.35], [2.88, 8.0, 24.37], [4.42, 1.11, 24.32], [2.91, 3.46, 24.33], [1.17, 9.09, 24.6], [1.21, 4.57, 24.58], [3.63, 6.82, 25.49], [3.67, 2.28, 25.43], [2.1, 5.82, 25.93], [0.25, 7.85, 25.97], [2.14, 1.26, 25.86], [0.31, 3.29, 25.87], [2.67, 7.86, 27.17], [4.56, 5.78, 27.11], [2.79, 3.26, 27.11], [4.58, 1.25, 27.06], [1.17, 6.82, 27.65], [1.24, 2.24, 27.52], [3.7, 0.03, 28.28], [3.69, 4.51, 28.31], [0.24, 7.8, 28.84], [2.04, 5.69, 28.7], [0.49, 3.38, 28.66], [1.97, 1.08, 28.64], [1.65, 5.5, 48.78], [1.68, 0.02, 48.53], [1.66, 2.78, 47.28], [4.09, 7.28, 47.55], [4.11, 4.37, 46.5], [4.13, 0.82, 45.72], [1.65, 6.85, 45.21], [1.67, 3.22, 44.25], [1.69, 0.33, 43.44], [4.11, 4.89, 43.44], [4.1, 7.78, 42.6], [4.12, 2.26, 41.7], [1.66, 5.38, 41.27], [1.65, 8.97, 40.37], [1.67, 2.75, 39.53], [4.1, 7.3, 39.53], [4.11, 4.41, 38.69], [4.13, 0.82, 37.79], [1.65, 6.81, 37.36], [1.67, 3.22, 36.46], [1.69, 0.33, 35.62], [4.11, 4.89, 35.62], [4.1, 7.78, 34.8], [4.13, 2.28, 33.89], [1.55, 5.36, 33.34], [1.74, 8.91, 32.57], [1.49, 2.7, 31.49], [4.26, 7.33, 31.74], [3.86, 4.53, 30.81], [4.09, 1.0, 30.53]], "relaxed_positions_A": [[4.53, 5.73, 7.22], [2.75, 7.94, 7.22], [4.55, 1.18, 7.23], [2.77, 3.38, 7.22], [1.18, 9.11, 7.73], [1.2, 4.56, 7.73], [3.64, 6.83, 8.31], [3.66, 2.28, 8.31], [2.14, 5.81, 8.83], [0.24, 7.86, 8.83], [2.16, 1.26, 8.83], [0.26, 3.3, 8.83], [2.7, 7.86, 10.01], [4.57, 5.82, 10.01], [2.72, 3.3, 10.01], [4.59, 1.26, 10.01], [1.19, 6.84, 10.48], [1.21, 2.28, 10.48], [3.63, 9.11, 11.33], [3.65, 4.55, 11.33], [0.43, 8.0, 11.6], [1.95, 5.67, 11.6], [0.45, 3.45, 11.6], [1.97, 1.11, 11.6], [4.4, 5.65, 13.01], [2.87, 8.02, 13.01], [4.42, 1.09, 13.01], [2.89, 3.46, 13.01], [1.18, 9.11, 13.21], [1.2, 4.56, 13.21], [3.64, 6.84, 14.14], [3.66, 2.28, 14.14], [2.07, 5.82, 14.54], [0.31, 7.85, 14.54], [2.09, 1.26, 14.54], [0.33, 3.29, 14.54], [2.76, 7.85, 15.76], [4.52, 5.82, 15.76], [2.78, 3.29, 15.76], [4.54, 1.26, 15.76], [1.19, 6.84, 16.16], [1.21, 2.28, 16.16], [3.67, 0.0, 17.08], [3.65, 4.56, 17.08], [0.43, 8.02, 17.29], [1.96, 5.65, 17.29], [0.45, 3.46, 17.29], [1.98, 1.09, 17.29], [4.4, 5.65, 18.65], [2.87, 8.02, 18.65], [4.42, 1.09, 18.65], [2.89, 3.46, 18.65], [1.18, 9.11, 18.85], [1.2, 4.56, 18.85], [3.64, 6.84, 19.77], [3.66, 2.28, 19.77], [2.07, 5.82, 20.17], [0.31, 7.85, 20.17], [2.09, 1.26, 20.17], [0.33, 3.29, 20.17], [2.76, 7.85, 21.39], [4.52, 5.82, 21.39], [2.78, 3.29, 21.39], [4.54, 1.26, 21.39], [1.19, 6.84, 21.79], [1.21, 2.28, 21.79], [3.67, 0.0, 22.72], [3.65, 4.56, 22.72], [0.43, 8.02, 22.92], [1.96, 5.65, 22.92], [0.45, 3.46, 22.92], [1.98, 1.09, 22.92], [4.4, 5.66, 24.31], [2.87, 8.01, 24.33], [4.43, 1.09, 24.29], [2.89, 3.46, 24.29], [1.18, 9.09, 24.51], [1.2, 4.56, 24.51], [3.63, 6.82, 25.45], [3.66, 2.28, 25.41], [2.08, 5.82, 25.86], [0.29, 7.84, 25.9], [2.11, 1.26, 25.81], [0.33, 3.28, 25.82], [2.71, 7.87, 27.11], [4.53, 5.77, 27.07], [2.79, 3.28, 27.06], [4.55, 1.23, 27.04], [1.17, 6.83, 27.56], [1.22, 2.25, 27.46], [3.66, 0.03, 28.32], [3.68, 4.53, 28.32], [0.26, 7.82, 28.75], [2.04, 5.68, 28.6], [0.45, 3.39, 28.59], [1.98, 1.1, 28.57], [1.65, 5.48, 48.71], [1.69, 0.01, 48.47], [1.66, 2.77, 47.22], [4.09, 7.26, 47.49], [4.11, 4.35, 46.43], [4.13, 0.8, 45.66], [1.65, 6.84, 45.14], [1.67, 3.21, 44.19], [1.69, 0.32, 43.38], [4.12, 4.88, 43.37], [4.1, 7.77, 42.54], [4.12, 2.24, 41.64], [1.66, 5.37, 41.21], [1.65, 8.96, 40.3], [1.67, 2.73, 39.47], [4.1, 7.29, 39.46], [4.11, 4.4, 38.63], [4.13, 0.81, 37.72], [1.66, 6.8, 37.3], [1.67, 3.21, 36.4], [1.69, 0.32, 35.56], [4.12, 4.88, 35.55], [4.1, 7.77, 34.75], [4.13, 2.27, 33.81], [1.56, 5.37, 33.3], [1.75, 8.93, 32.51], [1.51, 2.72, 31.42], [4.25, 7.36, 31.69], [3.88, 4.57, 30.75], [4.12, 1.02, 30.42]], "largest_force_eV_per_A": 0.053}, "run_times": ["structure search with the learned potential PET-MAD and D3 (126 atoms): 369 s on 16 vCPUs (AMD EPYC).", "r²SCAN+rVV10 potentials and edges of a bulk crystal in our DFT code, 2 runs (12 to 24 atoms): 4 to 18 s each on 16 vCPUs (AMD EPYC).", "HSE06 band edges of a bulk crystal in our DFT code (24 atoms): 15 s on 60 vCPUs (AMD EPYC).", "HSE06 band edges of a bulk crystal in our DFT code (12 atoms): 7 s on 16 vCPUs (AMD EPYC).", "r²SCAN+rVV10 relaxation of a slab in our DFT code, 3 runs (30 to 126 atoms): 30 to 900 s each on 16 vCPUs (AMD EPYC, Intel Xeon).", "r²SCAN+rVV10 single point of a slab in our DFT code, 3 runs (30 to 126 atoms): 17 to 399 s each on 16 vCPUs (Intel Xeon)."]}